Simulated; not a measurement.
{"material": "P4/mmm FePd(100) on F-43m BAs(110)", "family": "metals on semiconductors and insulators", "design": {"substrate": "BAs", "film": "FePd", "fit": 1}, "method": "One abrupt interface between two stoichiometric slabs in vacuum, at 0 K, with the film strained to the substrate. Indices are on the axes of each space group's standard setting. Each crystal was relaxed beforehand in r²SCAN+rVV10 in VASP. The learned potential PET-MAD ranked its faces and endings, and with D3 chose the arrangement, and but for magnetic metals and some other magnets set the film's thinning and inner displacements and each slab's far face, which DFT holds as they are. r²SCAN+rVV10 in our DFT code (PAW, 480 eV, dipole correction) relaxed up to 6 Å on each side of the interface, and the same atoms of each slab alone, for up to three pairs of endings. The values are those of the pair with the highest work of separation less the cost of its two cuts, which is the potential's less what the bare slabs gain in DFT. Band edges are those of the unstrained bulk crystals in HSE06, plus any spin–orbit shift from r²SCAN in VASP, lined up by the atoms' potentials in each slab's middle, and followed to the interface along any field there.", "check_against_measurements": {"summary": "The barriers were compared with published measurements on 249 pairs, whatever face was measured and with a pair's two barriers related by its measured gap, and were 0.45 eV off for electrons and 0.53 for holes (root mean square), with the largest misses on wide gaps. Their differences between two substrates under one metal beat predicting none, though for electrons only narrowly without the gaps of over 5 eV, but those between two metals on one substrate didn't: they were 0.44 eV off against 0.38, though 70% of those measured at 0.2 eV or more had the right sign. The works were compared with those of 62 pairs, mostly from liquid drops on ceramics or glass and then raised by 28% (the median by which the solid metals' calculated surface energies exceed their liquids' measured surface tensions), and were 0.76 J/m² too high on average, most of all on nitrides, SiC and diamond, and their differences were worse than predicting none (1.04 against 0.54 J/m²). The dipole is unchecked. Where two metals' barriers were calculated to differ by 0.65 eV or more, the measured difference was typically a third of that, so a ranking of metals is the calculation's, and may not hold in real contacts. The 25 electron barriers that were calculated at 0.6 eV or less, with 1.5 eV or more for holes, were 0.5 eV too low on average. About a fifth of the library was added after this comparison: most of its magnets, ordered alloys and semimetals, every crystal of over 24 atoms, and those with Pr, Nd or a noble gas. Eleven electron barriers with those metals, seven of them Cr's, were then 0.77 eV off, or 0.43 without Cr on BN, which was 2.2 eV too low. Three more were stopped unfinished.", "properties": {"electron barrier": {"bar": "missed, with an error in a change of substrate of 0.63 eV, against a bar of 0.40 and 1.31 for predicting no change", "least_change_taken_as_resolved": "0.65 eV"}, "hole barrier": {"bar": "missed, with an error in a change of substrate of 0.80 eV, against a bar of 0.40 and 1.71 for predicting no change", "least_change_taken_as_resolved": "0.8 eV"}}, "failed": {"a barrier's change between two metals on one substrate": "an error of 0.44 eV, against a bar of 0.40 and 0.38 for predicting no change", "work of separation": "an error in a change of 1.04 J/m², against a bar of 0.45 and 0.54 for predicting no change"}}, "known_limit": "Against measurements of liquid metals on crystals with a gap, this method's works of separation did worse than predicting no change. They are those of ideal, clean faces, and can be many times the measured ones, above all on diamond, SiC and nitrides. Our DFT code often warns that a k-mesh, which is shifted off Γ, lacks the crystal's symmetry. For 107 bulk crystals with that warning, the HSE06 gaps were within 0.1 eV of VASP's. Its effect on the slabs is untested.", "warnings": ["r²SCAN often makes a magnetic metal's moments too large, as it may FePd's.", "Nothing tests how far the two crystals would react in time, or whether this interface could be grown. Other faces, endings or oxygen contents can give very different values."], "caution": "Some of these results are doubtful; see the notes after them.", "substrate": {"formula": "BAs", "space_group": "F-43m", "lattice_lengths_A": [4.78, 4.78, 4.78], "face": "(110)", "cells_in_the_ending": 1, "outer_planes_before_relaxing": "BAs, BAs at 1.7 Å", "on_the_relaxed_bare_face": "each element's outermost atom lies at a depth of 0.0 Å for As and 0.5 Å for B", "hse06_gap_eV": 1.75, "r2scan_rvv10_gap_without_spin_orbit_coupling_eV": 1.34, "spin_orbit_coupling_included": true, "bare_ionisation_energy_eV": 5.45, "bare_electron_affinity_eV": 3.69}, "film": {"formula": "FePd", "space_group": "P4/mmm", "lattice_lengths_A": [2.7, 2.7, 3.721], "face": "(100)", "cells_in_the_ending": 1, "outer_planes_before_relaxing": "Fe, Pd at 1.3 Å, Fe at 2.7 Å", "on_the_relaxed_bare_face": "each element's outermost atom lies at a depth of 0.0 Å for Fe and 1.0 Å for Pd", "note": "The lattice lengths are the unstrained crystal's, and the bare levels the strained film's.", "bare_work_function_eV": 4.16}, "fit": "3 cells of FePd(100) on 2 of BAs(110), with [011] along [001], in 32.3 Å² and 86 atoms; the film is strained by +4.9% and +2.2% in the plane and −3.9% along its normal", "values": {"electron_barrier_eV": 1.19, "hole_barrier_eV": 0.57, "work_of_separation_J_per_m2": 2.15, "shortest_distance_across_A": 1.98, "interface_dipole_eV": -0.71}, "standard_errors": {}, "definitions": {"electron_barrier_eV": "The substrate's conduction edge less the Fermi level.", "hole_barrier_eV": "The Fermi level less the substrate's valence edge.", "work_of_separation_J_per_m2": "The energy to part the interface into two relaxed slabs, with the film still strained.", "shortest_distance_across_A": "The shortest distance between an atom of the substrate and one of the film.", "interface_dipole_eV": "How far joining raises the film's levels against the substrate's, from where a common vacuum level puts them."}, "search": ["the learned potential PET-MAD, with D3's dispersion, relaxed 32 placings of 2 pairs of endings, and has a work of separation of 3.69 J/m² for this one", "BAs ends, before relaxing and in one cell of its face, in BAs, BAs at 1.7 Å", "FePd ends, before relaxing and in one cell of its face, in Fe, Pd at 1.3 Å, Fe at 2.7 Å", "FePd's (100) is (110) on the fcc-like axes that are often used for it", "the potential has no spin, and was given Cr in place of Fe", "in the search, magnetic FePd kept its bulk's structure throughout"], "other_endings": ["in the same DFT with FePd ending in Pd, Fe at 1.3 Å, Pd at 2.7 Å, which ranks 0.30 J/m² behind: electron barrier 1.41 eV, hole barrier 0.35 eV, dipole −0.92 eV and work of separation 2.19 J/m², with a bare work function of 4.18 eV for FePd and Pd–B nearest across (its joined cell's furthest atom, of Pd, moved 0.28 Å; less sure, for states deep in a bare slab's gap)"], "bonding": "shortest distance across 1.98 Å (Fe–B, the film's atom first); contacts within 1.17 times their covalent radii and 0.7 Å of both atoms' shortest: Fe–B 12.4 per nm² at 1.98–2.19 Å, Pd–B 3.1 per nm² at 2.24 Å, Fe–As 12.4 per nm² at 2.31–2.47 Å, Pd–As 6.2 per nm² at 2.55–2.80 Å", "magnetism": ["bulk FePd is ferromagnetic, with 3.2 µB on Fe and 3.5 µB for each formula unit, which came lowest from 6 collinear starts in VASP's r²SCAN before it was relaxed, by 87 meV for each magnetic atom; longer and non-collinear orders weren't tried, and the real crystal's may differ", "in our DFT code's spheres, which differ from VASP's, its magnetic atoms nearest the interface have 2.3 to 2.9 µB on Fe, against 3.3 µB on Fe at the bare face; inside the slab they have 3.3 µB on Fe", "with spins started as in the bulk, the joined cell has 51.1 µB, and its parts 53.7"], "moments_of_the_structures_atoms_bohr_magnetons": [-0.0, -0.0, -0.0, -0.0, -0.0, -0.0, -0.0, -0.0, -0.0, -0.0, -0.0, -0.0, -0.0, -0.0, -0.0, -0.0, -0.0, -0.0, -0.0, -0.0, -0.0, -0.0, -0.0, -0.0, 0.01, -0.0, -0.15, -0.01, -0.0, -0.0, -0.0, -0.0, -0.0, -0.0, -0.0, -0.0, -0.0, -0.0, -0.0, -0.0, -0.0, -0.0, -0.0, -0.0, -0.0, -0.0, -0.0, -0.0, 0.0, -0.0, -0.0, -0.0, 0.01, 0.0, -0.07, -0.01, 0.33, 3.38, 0.37, 3.25, 0.38, 3.29, 0.36, 3.25, 0.3, 2.33, 0.33, 3.38, 0.37, 3.26, 0.36, 3.28, 0.35, 3.23, 0.35, 2.52, 0.33, 3.37, 0.38, 3.26, 0.38, 3.28, 0.36, 3.27, 0.28, 2.86], "structure": {"cell_A": [[0.0, 4.78, 0.0], [-6.761, 0.0, 0.0], [0.0, 0.0, 50.4]], "symbols": "B As B As B As B As B As B As B As B As B As B As B As B As B As B As B As B As B As B As B As B As B As B As B As B As B As B As B As B As Pd Fe Pd Fe Pd Fe Pd Fe Pd Fe Pd Fe Pd Fe Pd Fe Pd Fe Pd Fe Pd Fe Pd Fe Pd Fe Pd Fe Pd Fe", "substrate_atoms": 56, "positions_from_the_learned_potential_A": [[-1.69, 2.12, 8.11], [-3.38, 1.12, 7.59], [-3.38, 4.78, 9.41], [-1.69, 3.61, 9.43], [-1.69, 2.38, 11.13], [-3.38, 1.19, 11.11], [-3.38, 0.0, 12.81], [-1.69, 3.59, 12.81], [-1.69, 2.39, 14.5], [-3.38, 1.2, 14.5], [-3.38, 0.0, 16.19], [-1.69, 3.59, 16.19], [-1.69, 2.39, 17.88], [-3.38, 1.2, 17.88], [-3.38, 4.78, 19.57], [-1.69, 3.59, 19.57], [-1.69, 2.39, 21.26], [-3.38, 1.2, 21.26], [-3.38, 0.0, 22.95], [-1.69, 3.59, 22.95], [-1.69, 2.39, 24.64], [-3.38, 1.2, 24.64], [-3.38, 0.01, 26.38], [-1.7, 3.6, 26.27], [-1.67, 2.38, 27.87], [-3.36, 1.22, 28.13], [-3.32, 0.53, 30.19], [-1.53, 3.56, 29.52], [-5.07, 2.12, 8.11], [-0.0, 1.12, 7.59], [-0.0, 4.78, 9.41], [-5.07, 3.61, 9.43], [-5.07, 2.38, 11.13], [-6.76, 1.19, 11.11], [0.0, 0.0, 12.81], [-5.07, 3.59, 12.81], [-5.07, 2.39, 14.5], [0.0, 1.2, 14.5], [0.0, 0.0, 16.19], [-5.07, 3.59, 16.19], [-5.07, 2.39, 17.88], [0.0, 1.2, 17.88], [0.0, 4.78, 19.57], [-5.07, 3.59, 19.57], [-5.07, 2.39, 21.26], [0.0, 1.2, 21.26], [0.0, 0.0, 22.95], [-5.07, 3.59, 22.95], [-5.07, 2.39, 24.64], [0.0, 1.2, 24.64], [-0.0, 4.74, 26.27], [-5.06, 3.59, 26.35], [-5.09, 2.35, 27.99], [-6.76, 1.16, 27.91], [-0.08, 0.17, 29.68], [-5.38, 3.02, 29.96], [-3.12, 1.08, 42.81], [-3.12, 3.47, 41.52], [-3.12, 1.08, 40.22], [-3.12, 3.47, 38.92], [-3.12, 1.08, 37.63], [-3.12, 3.47, 36.33], [-3.12, 1.08, 35.03], [-3.12, 3.47, 33.73], [-3.12, 1.08, 32.44], [-3.12, 3.47, 31.14], [-5.37, 2.68, 42.81], [-5.37, 0.29, 41.52], [-5.37, 2.68, 40.22], [-5.37, 0.29, 38.92], [-5.37, 2.68, 37.63], [-5.37, 0.29, 36.33], [-5.37, 2.68, 35.03], [-5.37, 0.29, 33.73], [-5.37, 2.68, 32.44], [-5.37, 0.29, 31.14], [-0.87, 4.27, 42.81], [-0.87, 1.88, 41.52], [-0.87, 4.27, 40.22], [-0.87, 1.88, 38.92], [-0.87, 4.27, 37.63], [-0.87, 1.88, 36.33], [-0.87, 4.27, 35.03], [-0.87, 1.88, 33.73], [-0.87, 4.27, 32.44], [-0.87, 1.88, 31.14]], "relaxed_positions_A": [[-1.69, 2.12, 8.11], [-3.38, 1.12, 7.59], [-3.38, 4.78, 9.41], [-1.69, 3.61, 9.43], [-1.69, 2.38, 11.13], [-3.38, 1.19, 11.11], [-3.38, 0.0, 12.81], [-1.69, 3.59, 12.81], [-1.69, 2.39, 14.5], [-3.38, 1.2, 14.5], [-3.38, 0.0, 16.19], [-1.69, 3.59, 16.19], [-1.69, 2.39, 17.88], [-3.38, 1.2, 17.88], [-3.38, 4.78, 19.57], [-1.69, 3.59, 19.57], [-1.69, 2.39, 21.26], [-3.38, 1.2, 21.26], [-3.38, 0.0, 22.95], [-1.69, 3.59, 22.95], [-1.69, 2.39, 24.64], [-3.38, 1.2, 24.64], [-3.38, 0.01, 26.37], [-1.7, 3.59, 26.3], [-1.67, 2.38, 27.94], [-3.37, 1.23, 28.11], [-3.42, 0.49, 30.08], [-1.54, 3.51, 29.66], [-5.07, 2.12, 8.11], [-0.0, 1.12, 7.59], [-0.0, 4.78, 9.41], [-5.07, 3.61, 9.43], [-5.07, 2.38, 11.13], [-6.76, 1.19, 11.11], [0.0, 0.0, 12.81], [-5.07, 3.59, 12.81], [-5.07, 2.39, 14.5], [0.0, 1.2, 14.5], [0.0, 0.0, 16.19], [-5.07, 3.59, 16.19], [-5.07, 2.39, 17.88], [0.0, 1.2, 17.88], [0.0, 4.78, 19.57], [-5.07, 3.59, 19.57], [-5.07, 2.39, 21.26], [0.0, 1.2, 21.26], [0.0, 0.0, 22.95], [-5.07, 3.59, 22.95], [-5.07, 2.39, 24.64], [0.0, 1.2, 24.64], [0.0, 4.76, 26.28], [-5.06, 3.59, 26.33], [-5.08, 2.37, 27.97], [-6.76, 1.16, 27.94], [-0.03, 0.1, 29.69], [-5.34, 3.25, 29.84], [-3.09, 1.12, 42.75], [-3.09, 3.51, 41.45], [-3.09, 1.12, 40.15], [-3.09, 3.51, 38.86], [-3.09, 1.12, 37.56], [-3.09, 3.51, 36.26], [-3.08, 1.14, 34.89], [-3.12, 3.56, 33.65], [-3.01, 1.22, 32.15], [-3.32, 3.59, 31.12], [-5.34, 2.71, 42.75], [-5.34, 0.32, 41.45], [-5.34, 2.71, 40.15], [-5.34, 0.32, 38.86], [-5.34, 2.71, 37.56], [-5.34, 0.32, 36.26], [-5.34, 2.71, 34.94], [-5.33, 0.31, 33.65], [-5.4, 2.7, 32.33], [-5.25, 0.47, 31.14], [-0.84, 4.31, 42.75], [-0.84, 1.92, 41.45], [-0.84, 4.31, 40.15], [-0.84, 1.92, 38.86], [-0.84, 4.31, 37.56], [-0.84, 1.92, 36.26], [-0.84, 4.29, 34.93], [-0.83, 1.85, 33.68], [-0.88, 4.21, 32.29], [-0.71, 1.67, 31.07]], "largest_force_eV_per_A": 0.064}, "notes_on_the_results": {"warnings": ["Alone, the slab of BAs has states deep in its gap, as a face that isn't fully reconstructed does. Its bare levels, the dipole and the work may therefore be far from a real surface's, and so may the line-up where the crystals hardly bond."]}, "run_times": ["structure search with the learned potential PET-MAD and D3 (86 atoms): 263 s on 16 vCPUs (AMD EPYC).", "r²SCAN+rVV10 potentials and edges of a bulk crystal in our DFT code (2 atoms): 4 s on 16 vCPUs (AMD EPYC).", "HSE06 band edges of a bulk crystal in our DFT code (2 atoms): 8 s on 16 vCPUs (Intel Xeon).", "r²SCAN+rVV10 relaxation of a slab in our DFT code, 5 runs (30 to 86 atoms): 53 to 1,688 s each on 16 vCPUs (AMD EPYC).", "r²SCAN+rVV10 single point of a slab in our DFT code, 2 runs (86 atoms): 422 to 425 s each on 60 vCPUs (Intel Xeon).", "r²SCAN+rVV10 single point of a slab in our DFT code, 3 runs (30 to 56 atoms): 106 to 151 s each on 16 vCPUs (Intel Xeon)."]}